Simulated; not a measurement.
{"material": "P-3m1 Sb₂Te(0001) on R-3c Al₂O₃(0001)", "family": "metals on semiconductors and insulators", "design": {"substrate": "Al2O3", "film": "Sb2Te", "fit": 1}, "method": "One abrupt interface between two stoichiometric slabs in vacuum, at 0 K, with the film strained to the substrate. Indices are on the axes of each space group's standard setting. Each crystal was relaxed beforehand in r²SCAN+rVV10 in VASP. The learned potential PET-MAD ranked its faces and endings, and with D3 chose the arrangement, and but for magnetic metals and some other magnets set the film's thinning and inner displacements and each slab's far face, which DFT holds as they are. r²SCAN+rVV10 in our DFT code (PAW, 480 eV, dipole correction) relaxed up to 6 Å on each side of the interface, and the same atoms of each slab alone, for up to three pairs of endings. The values are those of the pair with the highest work of separation less the cost of its two cuts, which is the potential's less what the bare slabs gain in DFT. Band edges are those of the unstrained bulk crystals in HSE06, plus any spin–orbit shift from r²SCAN in VASP, lined up by the atoms' potentials in each slab's middle, and followed to the interface along any field there.", "check_against_measurements": {"summary": "The barriers were compared with published measurements on 249 pairs, whatever face was measured and with a pair's two barriers related by its measured gap, and were 0.45 eV off for electrons and 0.53 for holes (root mean square), with the largest misses on wide gaps. Their differences between two substrates under one metal beat predicting none, though for electrons only narrowly without the gaps of over 5 eV, but those between two metals on one substrate didn't: they were 0.44 eV off against 0.38, though 70% of those measured at 0.2 eV or more had the right sign. The works were compared with those of 62 pairs, mostly from liquid drops on ceramics or glass and then raised by 28% (the median by which the solid metals' calculated surface energies exceed their liquids' measured surface tensions), and were 0.76 J/m² too high on average, most of all on nitrides, SiC and diamond, and their differences were worse than predicting none (1.04 against 0.54 J/m²). The dipole is unchecked. Where two metals' barriers were calculated to differ by 0.65 eV or more, the measured difference was typically a third of that, so a ranking of metals is the calculation's, and may not hold in real contacts. The 25 electron barriers that were calculated at 0.6 eV or less, with 1.5 eV or more for holes, were 0.5 eV too low on average. About a fifth of the library was added after this comparison: most of its magnets, ordered alloys and semimetals, every crystal of over 24 atoms, and those with Pr, Nd or a noble gas. Eleven electron barriers with those metals, seven of them Cr's, were then 0.77 eV off, or 0.43 without Cr on BN, which was 2.2 eV too low. Three more were stopped unfinished.", "properties": {"electron barrier": {"bar": "missed, with an error in a change of substrate of 0.63 eV, against a bar of 0.40 and 1.31 for predicting no change", "least_change_taken_as_resolved": "0.65 eV"}, "hole barrier": {"bar": "missed, with an error in a change of substrate of 0.80 eV, against a bar of 0.40 and 1.71 for predicting no change", "least_change_taken_as_resolved": "0.8 eV"}}, "failed": {"a barrier's change between two metals on one substrate": "an error of 0.44 eV, against a bar of 0.40 and 0.38 for predicting no change", "work of separation": "an error in a change of 1.04 J/m², against a bar of 0.45 and 0.54 for predicting no change"}}, "known_limit": "Against measurements of liquid metals on crystals with a gap, this method's works of separation did worse than predicting no change. They are those of ideal, clean faces, and can be many times the measured ones, above all on diamond, SiC and nitrides. Our DFT code often warns that a k-mesh, which is shifted off Γ, lacks the crystal's symmetry. For 107 bulk crystals with that warning, the HSE06 gaps were within 0.1 eV of VASP's. Its effect on the slabs is untested.", "warnings": ["Nothing tests how far the two crystals would react in time, or whether this interface could be grown. Other faces, endings or oxygen contents can give very different values."], "caution": "Some of these results are doubtful; see the notes after them.", "substrate": {"formula": "Al2O3", "space_group": "R-3c", "lattice_lengths_A": [4.749, 4.749, 12.952], "face": "(0001)", "cells_in_the_ending": 1, "outer_planes_before_relaxing": "Al, O₃ at 0.8 Å, Al at 1.7 Å, Al at 2.2 Å", "on_the_relaxed_bare_face": "each element's outermost atom lies at a depth of 0.0 Å for Al and 0.2 Å for O", "hse06_gap_eV": 8.2, "r2scan_rvv10_gap_without_spin_orbit_coupling_eV": 7.18, "spin_orbit_coupling_included": false, "bare_ionisation_energy_eV": 7.6, "bare_electron_affinity_eV": -0.59}, "film": {"formula": "Sb2Te", "space_group": "P-3m1", "lattice_lengths_A": [4.316, 4.316, 17.768], "face": "(0001)", "cells_in_the_ending": 1, "outer_planes_before_relaxing": "Sb, Sb at 1.5 Å", "on_the_relaxed_bare_face": "each element's outermost atom lies at a depth of 0.0 Å for Sb and 8.7 Å for Te", "note": "The lattice lengths are the unstrained crystal's, and the bare levels the strained film's.", "bare_work_function_eV": 4.0}, "fit": "4 cells of Sb₂Te(0001) on 3 of Al₂O₃(0001), with [1-210] along [10-10], in 58.6 Å² and 156 atoms; the film is strained by −4.7% and −4.7% in the plane and +7.2% along its normal", "values": {"electron_barrier_eV": 4.61, "hole_barrier_eV": 3.58, "work_of_separation_J_per_m2": 0.44, "shortest_distance_across_A": 2.84, "interface_dipole_eV": -0.02}, "standard_errors": {}, "definitions": {"electron_barrier_eV": "The substrate's conduction edge less the Fermi level.", "hole_barrier_eV": "The Fermi level less the substrate's valence edge.", "work_of_separation_J_per_m2": "The energy to part the interface into two relaxed slabs, with the film still strained.", "shortest_distance_across_A": "The shortest distance between an atom of the substrate and one of the film.", "interface_dipole_eV": "How far joining raises the film's levels against the substrate's, from where a common vacuum level puts them."}, "search": ["the learned potential PET-MAD, with D3's dispersion, relaxed 32 placings of 2 pairs of endings, and has a work of separation of 0.53 J/m² for this one", "Al₂O₃ ends, before relaxing and in one cell of its face, in Al, O₃ at 0.8 Å, Al at 1.7 Å, Al at 2.2 Å", "Sb₂Te ends, before relaxing and in one cell of its face, in Sb, Sb at 1.5 Å"], "other_endings": ["in the same DFT with Sb₂Te ending in Te, Sb at 1.7 Å, which ranks 0.02 J/m² behind: electron barrier 4.93 eV, hole barrier 3.26 eV, dipole −0.34 eV and work of separation 0.44 J/m², with a bare work function of 4.00 eV for Sb₂Te and Te–Al nearest across (its joined cell's furthest atom, of Al, moved 1.20 Å)"], "bonding": "shortest distance across 2.84 Å (Sb–Al, the film's atom first); contacts within 1.17 times their covalent radii and 0.7 Å of both atoms' shortest: Sb–Al 3.4 per nm² at 2.84–2.87 Å", "structure": {"cell_A": [[0.0, 8.226, 0.0], [-7.124, -4.113, 0.0], [0.0, 0.0, 48.0]], "symbols": "Al O O O Al Al O O O Al Al O O O Al Al O O O Al Al O O O Al Al O O O Al Al O O O Al Al O O O Al Al O O O Al Al O O O Al Al O O O Al Al O O O Al Al O O O Al Al O O O Al Al O O O Al Al O O O Al Al O O O Al Al O O O Al Al O O O Al Al O O O Al Al O O O Al Al O O O Al Al O O O Al Al O O O Al Te Sb Te Sb Te Sb Sb Sb Sb Te Sb Te Sb Te Sb Sb Sb Sb Te Sb Te Sb Te Sb Sb Sb Sb Te Sb Te Sb Te Sb Sb Sb Sb", "substrate_atoms": 120, "positions_from_the_learned_potential_A": [[-4.75, 2.74, 6.72], [-3.95, 1.27, 6.92], [-3.87, 4.17, 6.92], [-1.68, 2.78, 6.92], [-2.37, 1.37, 7.8], [-7.12, 4.11, 8.06], [-3.11, 0.09, 9.06], [-0.9, 1.37, 9.06], [-3.11, 2.65, 9.06], [-4.75, 2.74, 9.94], [-2.37, 1.37, 10.4], [-4.02, 4.0, 11.24], [-6.2, 2.74, 11.24], [-4.02, 1.48, 11.24], [-2.37, 4.11, 12.08], [-4.75, 2.74, 12.56], [-3.1, 2.85, 13.4], [-5.67, 4.11, 13.4], [-0.73, 1.26, 13.4], [-2.37, 1.37, 14.24], [-4.75, 0.0, 14.72], [-1.65, 2.63, 15.56], [-3.83, 1.37, 15.56], [-1.65, 0.11, 15.56], [-4.75, 2.74, 16.4], [-2.37, 1.37, 16.88], [-5.48, 1.48, 17.72], [-3.29, 2.74, 17.72], [-5.48, 4.0, 17.72], [-2.37, 4.12, 18.58], [-4.75, 2.74, 19.04], [-4.0, 1.27, 19.88], [-3.85, 4.13, 19.9], [-1.64, 2.83, 19.9], [-2.38, 1.37, 20.9], [-4.75, -0.0, 21.14], [-3.19, 0.1, 22.04], [-0.87, 1.3, 22.06], [-3.08, 2.71, 22.05], [-4.76, 2.71, 22.41], [-7.12, -1.37, 6.72], [-6.32, -2.84, 6.92], [-6.25, 0.06, 6.92], [-4.05, -1.33, 6.92], [-4.75, 5.48, 7.8], [-2.37, 4.11, 8.06], [-5.49, 4.2, 9.06], [-3.27, 5.48, 9.06], [-5.49, -1.46, 9.06], [-7.12, -1.37, 9.94], [-4.75, -2.74, 10.4], [-6.4, -0.11, 11.24], [-1.45, 2.74, 11.24], [-6.4, -2.63, 11.24], [-4.75, -0.0, 12.08], [-7.12, -1.37, 12.56], [-5.48, -1.26, 13.4], [-0.92, 4.11, 13.4], [-3.1, 5.37, 13.4], [-4.75, 5.48, 14.24], [-7.12, 4.11, 14.72], [-4.02, -1.48, 15.56], [-6.2, -2.74, 15.56], [-4.02, 4.22, 15.56], [-0.0, 2.74, 16.4], [-4.75, 5.48, 16.88], [-0.73, 1.48, 17.72], [-5.67, -1.37, 17.72], [-0.73, 4.0, 17.72], [-4.75, 0.0, 18.57], [-0.0, 2.74, 19.03], [-6.38, -2.84, 19.9], [-6.23, -0.0, 19.87], [-4.02, -1.28, 19.89], [-4.74, 5.48, 20.91], [-7.11, 4.11, 21.16], [-5.53, 4.19, 22.06], [-3.23, 5.46, 22.07], [-5.46, -1.41, 22.04], [-0.02, 2.74, 22.28], [-2.37, -1.37, 6.72], [-1.57, 5.38, 6.92], [-1.5, 0.06, 6.92], [-6.43, 2.78, 6.92], [-7.12, 1.37, 7.8], [-4.75, -0.0, 8.06], [-0.74, 4.2, 9.06], [-5.65, 1.37, 9.06], [-0.74, 6.76, 9.06], [-2.37, 6.85, 9.94], [-0.0, 5.48, 10.4], [-1.65, -0.11, 11.24], [-3.83, -1.37, 11.24], [-1.65, 5.6, 11.24], [-0.0, 8.23, 12.08], [-2.37, 6.85, 12.56], [-0.73, 6.97, 13.4], [-3.29, -0.0, 13.4], [-5.48, 1.26, 13.4], [-0.0, 5.48, 14.24], [-2.37, 4.11, 14.72], [-6.4, 2.63, 15.56], [-1.45, 5.48, 15.56], [-6.4, 0.11, 15.56], [-2.37, 6.85, 16.4], [-7.12, 1.37, 16.88], [-3.1, 5.6, 17.72], [-0.92, 6.85, 17.72], [-3.1, -0.11, 17.72], [-0.0, 8.22, 18.57], [-2.38, -1.37, 19.04], [-1.64, 5.38, 19.88], [-1.47, 0.01, 19.89], [-6.39, 2.84, 19.87], [-0.0, 5.49, 20.87], [-2.39, 4.13, 21.17], [-0.8, 4.22, 22.02], [-5.63, 1.31, 21.98], [-0.69, 6.81, 22.02], [-2.35, -1.34, 22.41], [-2.75, 5.78, 41.28], [-0.37, 5.79, 39.51], [-1.56, 3.72, 37.45], [-2.75, 5.78, 35.42], [-0.37, 5.78, 33.64], [-1.56, 3.72, 30.81], [-2.74, 5.8, 29.2], [-0.37, 5.75, 26.68], [-1.55, 3.69, 25.08], [-6.31, -0.39, 41.28], [-3.93, -0.38, 39.51], [-5.12, -2.45, 37.45], [-6.31, -0.39, 35.42], [-3.94, -0.39, 33.64], [-5.12, -2.45, 30.81], [-6.32, -0.4, 29.2], [-3.97, -0.4, 26.7], [-5.12, -2.47, 25.05], [-2.75, 1.67, 41.28], [-0.37, 1.67, 39.51], [-1.56, -0.39, 37.45], [-2.75, 1.67, 35.42], [-0.37, 1.66, 33.64], [-1.56, -0.39, 30.81], [-2.75, 1.67, 29.2], [-0.37, 1.64, 26.67], [-1.62, -0.46, 25.13], [-6.31, 3.73, 41.28], [-3.93, 3.73, 39.51], [-5.12, 1.67, 37.45], [-6.31, 3.72, 35.42], [-3.94, 3.72, 33.64], [-5.12, 1.67, 30.81], [-6.3, 3.72, 29.2], [-3.91, 3.77, 26.76], [-5.08, 1.76, 25.16]], "relaxed_positions_A": [[-4.75, 2.74, 6.72], [-3.95, 1.27, 6.92], [-3.87, 4.17, 6.92], [-1.68, 2.78, 6.92], [-2.37, 1.37, 7.8], [-7.12, 4.11, 8.06], [-3.11, 0.09, 9.06], [-0.9, 1.37, 9.06], [-3.11, 2.65, 9.06], [-4.75, 2.74, 9.94], [-2.37, 1.37, 10.4], [-4.02, 4.0, 11.24], [-6.2, 2.74, 11.24], [-4.02, 1.48, 11.24], [-2.37, 4.11, 12.08], [-4.75, 2.74, 12.56], [-3.1, 2.85, 13.4], [-5.67, 4.11, 13.4], [-0.73, 1.26, 13.4], [-2.37, 1.37, 14.24], [-4.75, 0.0, 14.72], [-1.65, 2.63, 15.56], [-3.83, 1.37, 15.56], [-1.65, 0.11, 15.56], [-4.75, 2.74, 16.4], [-2.37, 1.37, 16.88], [-5.48, 1.48, 17.72], [-3.29, 2.74, 17.72], [-5.48, 4.0, 17.72], [-2.38, 4.14, 18.57], [-4.75, 2.74, 19.05], [-4.01, 1.26, 19.88], [-3.83, 4.12, 19.9], [-1.57, 2.81, 19.96], [-2.39, 1.34, 20.93], [-4.73, -0.01, 21.17], [-3.18, 0.09, 22.05], [-0.87, 1.3, 22.04], [-3.1, 2.7, 22.04], [-4.76, 2.7, 22.45], [-7.12, -1.37, 6.72], [-6.32, -2.84, 6.92], [-6.25, 0.06, 6.92], [-4.05, -1.33, 6.92], [-4.75, 5.48, 7.8], [-2.37, 4.11, 8.06], [-5.49, 4.2, 9.06], [-3.27, 5.48, 9.06], [-5.49, -1.46, 9.06], [-7.12, -1.37, 9.94], [-4.75, -2.74, 10.4], [-6.4, -0.11, 11.24], [-1.45, 2.74, 11.24], [-6.4, -2.63, 11.24], [-4.75, 0.0, 12.08], [-7.12, -1.37, 12.56], [-5.48, -1.26, 13.4], [-0.92, 4.11, 13.4], [-3.1, 5.37, 13.4], [-4.75, 5.48, 14.24], [-7.12, 4.11, 14.72], [-4.02, -1.48, 15.56], [-6.2, -2.74, 15.56], [-4.02, 4.22, 15.56], [0.0, 2.74, 16.4], [-4.75, 5.48, 16.88], [-0.73, 1.48, 17.72], [-5.67, -1.37, 17.72], [-0.73, 4.0, 17.72], [-4.73, -0.0, 18.57], [0.0, 2.74, 18.94], [-6.4, -2.77, 19.96], [-6.27, -0.05, 19.93], [-4.02, -1.28, 19.88], [-4.71, 5.48, 20.94], [-7.12, 4.09, 21.19], [-5.53, 4.18, 22.05], [-3.22, 5.46, 22.09], [-5.46, -1.42, 22.03], [-0.01, 2.72, 21.62], [-2.37, -1.37, 6.72], [-1.57, 5.38, 6.92], [-1.5, 0.06, 6.92], [-6.43, 2.78, 6.92], [-7.12, 1.37, 7.8], [-4.75, -0.0, 8.06], [-0.74, 4.2, 9.06], [-5.65, 1.37, 9.06], [-0.74, 6.76, 9.06], [-2.37, 6.85, 9.94], [-0.0, 5.48, 10.4], [-1.65, -0.11, 11.24], [-3.83, -1.37, 11.24], [-1.65, 5.6, 11.24], [0.0, 8.23, 12.08], [-2.37, 6.85, 12.56], [-0.73, 6.97, 13.4], [-3.29, 0.0, 13.4], [-5.48, 1.26, 13.4], [0.0, 5.48, 14.24], [-2.37, 4.11, 14.72], [-6.4, 2.63, 15.56], [-1.45, 5.48, 15.56], [-6.4, 0.11, 15.56], [-2.37, 6.85, 16.4], [-7.12, 1.37, 16.88], [-3.1, 5.6, 17.72], [-0.92, 6.85, 17.72], [-3.1, -0.11, 17.72], [-0.01, 8.2, 18.57], [-2.37, -1.37, 19.05], [-1.64, 5.38, 19.88], [-1.47, 0.0, 19.88], [-6.4, 2.86, 19.88], [-0.02, 5.5, 20.91], [-2.39, 4.13, 21.2], [-0.8, 4.2, 22.02], [-5.62, 1.31, 21.97], [-0.7, 6.8, 22.04], [-2.35, -1.34, 22.47], [-2.72, 6.04, 41.47], [-0.34, 6.05, 39.7], [-1.53, 3.98, 37.64], [-2.72, 6.04, 35.61], [-0.35, 6.04, 33.83], [-1.53, 3.98, 31.0], [-2.72, 6.04, 29.39], [-0.47, 5.76, 26.65], [-1.71, 3.78, 24.96], [-6.28, -0.13, 41.47], [-3.9, -0.12, 39.7], [-5.1, -2.19, 37.64], [-6.28, -0.13, 35.61], [-3.91, -0.13, 33.83], [-5.1, -2.19, 31.0], [-6.29, -0.14, 29.41], [-4.12, -0.38, 26.64], [-5.18, -2.44, 24.92], [-2.72, 1.93, 41.47], [-0.34, 1.93, 39.7], [-1.53, -0.13, 37.64], [-2.72, 1.93, 35.61], [-0.35, 1.92, 33.83], [-1.53, -0.13, 31.0], [-2.71, 1.93, 29.4], [-0.47, 1.69, 26.48], [-1.74, -0.46, 25.11], [-6.28, 3.99, 41.47], [-3.9, 3.99, 39.7], [-5.1, 1.92, 37.64], [-6.28, 3.98, 35.61], [-3.91, 3.98, 33.83], [-5.1, 1.93, 31.0], [-6.28, 3.99, 29.4], [-3.98, 3.87, 26.77], [-5.16, 1.84, 25.16]], "largest_force_eV_per_A": 0.066}, "notes_on_the_results": {"warnings": ["Sb₂Te has few states at its Fermi level, which its faces, strain or doping can therefore move, and it's calculated without spin–orbit coupling.", "The joined cell has rearranged, moving an atom of Al in Al₂O₃ by 1.3 Å, and another search could end elsewhere."]}, "run_times": ["structure search with the learned potential PET-MAD and D3 (156 atoms): 427 s on 16 vCPUs (AMD EPYC).", "r²SCAN+rVV10 potentials and edges of a bulk crystal in our DFT code (10 atoms): 8 s on 16 vCPUs (AMD EPYC).", "HSE06 band edges of a bulk crystal in our DFT code (10 atoms): 20 s on 16 vCPUs (Intel Xeon).", "r²SCAN+rVV10 relaxation of a slab in our DFT code, 6 runs (36 to 156 atoms): 38 to 703 s each on 16 vCPUs (AMD EPYC, Intel Xeon).", "r²SCAN+rVV10 single point of a slab in our DFT code, 2 runs (156 atoms): 527 to 631 s each on 60 vCPUs (Intel Xeon).", "r²SCAN+rVV10 single point of a slab in our DFT code, 3 runs (36 to 120 atoms): 105 to 259 s each on 16 vCPUs (Intel Xeon)."]}